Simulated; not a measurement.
{"series": "O replaced by 2 Br (2/3 for each (1×1) cell), on bare (-111) faces of the class: oxide", "what_changes": "the material, and with it the slab's cell and thickness", "about": "These values are gathered from the members' own records, and the series may have further members that aren't given here. A pair of members is compared in the methods that have both. The methods disagree on it if two put it in opposite orders, each by more than any stated margin, and it's otherwise too close to tell if one is within that margin. Signs are counted likewise. A percentage is null where the mean size is within the margin. Agreement between methods doesn't show that they're right.", "quantities": [{"quantity": "the mean energy of O(surface) + 2 HBr(g) → 2 Br(surface) + H₂O(g), in eV", "methods_and_checks": ["r²SCAN+rVV10, on the lowest structures that a search on learned potentials and DFT's relaxations found. A mean or a change counts from the starting surface. RPBE, rev-vdW-DF2 and HSE06 are single points on the r²SCAN+rVV10 structures and lattice, and of those only rev-vdW-DF2 has dispersion. The cell keeps the untreated lattice, so a modified layer can be strained. Energies have no zero-point, thermal or spin–orbit terms, and none is a barrier. These values haven't been checked against measurements."], "members": [{"member": "bare monoclinic HfO₂(-111), at 1.5 per nm²", "note": "The added atoms lie on the surface, and break none of its back bonds.", "r²SCAN+rVV10": -2.38, "RPBE": -1.19, "rev-vdW-DF2": -2.0, "HSE06": -1.95}, {"member": "bare monoclinic ZrO₂(-111), at 1.5 per nm²", "note": "The added atoms lie on the surface, and break none of its back bonds.", "r²SCAN+rVV10": -2.41, "RPBE": -1.24, "rev-vdW-DF2": -2.06, "HSE06": -2.0}], "agreement": {"margin": 0.03, "all methods": {"on_each_member's_sign": {"agree": 2, "disagree": 0}, "on_each_pair's_order": {"agree": 0, "disagree": 0, "too_close_to_tell": 1}}, "RPBE against r²SCAN+rVV10": {"on_each_member's_sign": {"agree": 2, "disagree": 0}, "on_each_pair's_order": {"agree": 0, "disagree": 0, "too_close_to_tell": 1}, "mean_difference": 1.18, "mean_absolute_difference_as_percent_of_the_mean_size": 49.3, "mean_absolute_difference_in_changes_between_members_as_percent_of_their_mean_size": 66.7}, "rev-vdW-DF2 against r²SCAN+rVV10": {"on_each_member's_sign": {"agree": 2, "disagree": 0}, "on_each_pair's_order": {"agree": 0, "disagree": 0, "too_close_to_tell": 1}, "mean_difference": 0.365, "mean_absolute_difference_as_percent_of_the_mean_size": 15.2, "mean_absolute_difference_in_changes_between_members_as_percent_of_their_mean_size": 100.0}, "HSE06 against r²SCAN+rVV10": {"on_each_member's_sign": {"agree": 2, "disagree": 0}, "on_each_pair's_order": {"agree": 0, "disagree": 0, "too_close_to_tell": 1}, "mean_difference": 0.42, "mean_absolute_difference_as_percent_of_the_mean_size": 17.5, "mean_absolute_difference_in_changes_between_members_as_percent_of_their_mean_size": 66.7}}}, {"quantity": "the rise of the vacuum level over the slab's inside, in eV", "methods_and_checks": ["r²SCAN+rVV10, on the lowest structures that a search on learned potentials and DFT's relaxations found. A mean or a change counts from the starting surface. RPBE, rev-vdW-DF2 and HSE06 are single points on the r²SCAN+rVV10 structures and lattice, and of those only rev-vdW-DF2 has dispersion. The cell keeps the untreated lattice, so a modified layer can be strained. Energies have no zero-point, thermal or spin–orbit terms, and none is a barrier. These values haven't been checked against measurements."], "members": [{"member": "bare monoclinic HfO₂(-111), at 1.5 per nm²", "r²SCAN+rVV10": 0.69, "RPBE": 0.7, "rev-vdW-DF2": 0.62, "HSE06": 0.71}, {"member": "bare monoclinic ZrO₂(-111), at 1.5 per nm²", "r²SCAN+rVV10": 0.77, "RPBE": 0.77, "rev-vdW-DF2": 0.69, "HSE06": 0.77}], "agreement": {"margin": 0.03, "all methods": {"on_each_member's_sign": {"agree": 2, "disagree": 0}, "on_each_pair's_order": {"agree": 1, "disagree": 0}}, "RPBE against r²SCAN+rVV10": {"on_each_member's_sign": {"agree": 2, "disagree": 0}, "on_each_pair's_order": {"agree": 1, "disagree": 0}, "mean_difference": 0.005, "mean_absolute_difference_as_percent_of_the_mean_size": 0.7, "mean_absolute_difference_in_changes_between_members_as_percent_of_their_mean_size": 12.5}, "rev-vdW-DF2 against r²SCAN+rVV10": {"on_each_member's_sign": {"agree": 2, "disagree": 0}, "on_each_pair's_order": {"agree": 1, "disagree": 0}, "mean_difference": -0.075, "mean_absolute_difference_as_percent_of_the_mean_size": 10.3, "mean_absolute_difference_in_changes_between_members_as_percent_of_their_mean_size": 12.5}, "HSE06 against r²SCAN+rVV10": {"on_each_member's_sign": {"agree": 2, "disagree": 0}, "on_each_pair's_order": {"agree": 1, "disagree": 0}, "mean_difference": 0.01, "mean_absolute_difference_as_percent_of_the_mean_size": 1.4, "mean_absolute_difference_in_changes_between_members_as_percent_of_their_mean_size": 25.0}}}]}